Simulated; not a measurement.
{"formula": "LaSiF7", "space_group": "P2_1/m", "property": "orbital make-up of the electronic states", "method": {"name": "r²SCAN, with Löwdin's projections of the states", "program": "our DFT code", "known_error": "In our tests on 61 crystals, our DFT code and VASP agreed within 0.05 eV on a centre and 1 point on a share nine times in ten, but another choice of orbitals often changes a share by 10 to 60% of itself, and typically moves a centre by 0.1 eV, or by 0.3 for an early metal's d and 0.7 for a metal's p."}, "notes": ["Our DFT code projects the states on free atoms' orbitals, made orthogonal by Löwdin's method, and our own script averages over energy, so counts and shares are approximate.", "A shell's centre is the mean energy of the middle 80% of its filled states, over all its element's atoms, and its marks are the means around their 10% and 90% points. Its count includes its share of the bonds, so a formally empty shell has one too.", "What a shell has below the lowest energy that is counted, as in the 2s bands of N, O and F, is left out, so its count can be short.", "Energies are from the valence-band top, and states are counted down to −12 eV. A shell may have gaps between its marks, so its centre is a mean and needn't be a level. Weight in a distant band can pull a mark far out, and the centre too.", "The shares of the highest filled and the lowest empty state are means over any states that are degenerate with them. Those within 0.3 eV can differ, since a flatter band nearby can outweigh that state.", "Most metals' empty p shells aren't projected on, so their neighbours' counts and shares take in part of that weight.", "The d shell of La is wide enough to take in part of the neighbours' states, so its weight in the filled states can be too high.", "The f shell of La is empty in the free atom, so its count is mixed in from other states, and its weight in the filled states depends much on the projection.", "r²SCAN puts the empty f levels of La too low, so their share of the lowest empty states can be too high.", "The remaining notes are on the crystal's structure and ground state.", "The gap of a halide in r²SCAN is typically 25 to 35% too narrow, by our tests."], "values": {"filled_shells": {"La 5d": {"electrons_per_atom": 0.8, "centre_eV": -2.55, "lower_mark_eV": -4.8, "upper_mark_eV": -0.9}, "La 4f": {"electrons_per_atom": 0.2, "centre_eV": -1.67, "lower_mark_eV": -4.1, "upper_mark_eV": -0.4}, "Si 3p": {"electrons_per_atom": 0.6, "centre_eV": -4.3, "lower_mark_eV": -4.5, "upper_mark_eV": -3.3}, "F 2p": {"electrons_per_atom": 5.6, "centre_eV": -1.81, "lower_mark_eV": -4.4, "upper_mark_eV": -0.3}}, "shares_within_0.3_eV_of_the_valence_band_top_percent": {"F 2p": 99}, "shares_within_0.3_eV_of_the_conduction_band_bottom_percent": {"La 4f": 98, "F 2p": 1, "La 5d": 1}, "shares_of_the_highest_filled_state_percent": {"F 2p": 99}, "shares_of_the_lowest_empty_state_percent": {"La 4f": 98, "La 5d": 1, "F 2p": 1}}, "structure": {"cell": {"a": 6.22, "b": 4.983, "c": 7.948, "beta": 101.75}, "sites": [["La", "2e", 0.1689, 0.25, 0.1838], ["Si", "2e", 0.3025, 0.25, 0.7155], ["F", "2e", 0.2628, 0.25, 0.4991], ["F", "2e", 0.343, 0.25, 0.9341], ["F", "2e", 0.8862, 0.25, 0.9368], ["F", "4f", 0.108, 0.0121, 0.7067], ["F", "4f", 0.498, 0.0136, 0.7255]], "relaxed_in": "r²SCAN", "starting_structure": "a guess, made by putting other elements into another crystal's structure, and relaxing or resizing it with learned potentials"}, "ground_state": {"method": "r²SCAN", "program": "our DFT code", "energy_above_hull_meV_per_atom": 0, "magnetic_order": "none"}, "run_times": {"this_property": ["Our DFT code, r²SCAN single point with density of states (18 atoms, 80 k-points, 693-point k-mesh for the density of states): 25 s on 16 vCPUs (AMD EPYC)."]}}